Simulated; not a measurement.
{"property": "how strain changes a point defect's energies", "host": "β-Si3N4", "formula": "Si3N4", "defect": "P on a site of Si paired with a vacancy of N", "symbol": "P_Si–v_N", "method": "Plane-wave PAW DFT, in a supercell of 168 sites with one k-point away from Γ, Gaussian smearing of 0.01 eV and no symmetry, at 0 K and without vibrations, dispersion or spin–orbit coupling. Each charge starts from its own lowest site, structure and spin, which a search of many sites, rebonded shapes and random moves had found in r²SCAN and HSE06, without strain and with an older build. HSE06 relaxed the atoms to 0.005 eV/Å without strain, and to 0.01 at each strain of the series. DD-r²SCAN and r²SCAN each moved the atoms again, without strain. Each method has its own lattice and elastic constants, and its cutoff's middle is 510 eV in HSE06, 570 eV in DD-r²SCAN and 570 eV in r²SCAN. DD-r²SCAN is a dielectric-dependent global hybrid on r²SCAN, whose 24.8% of exact exchange is the inverse of r²SCAN's optical permittivity. Each relaxed cell was searched for lower electronic states, with an open shell's net spin held. A strained one starts from the unstrained structure and magnetic order, so another form may come lower under strain. Dipoles come from the stress less the perfect supercell's, averaged over the defect's own symmetry. Charged formation energies have Kumagai and Oba's correction, with r²SCAN's static permittivity and its slope in the strain. Their dipoles take the band edge's own slope, in place of the program's estimated offset.", "known_error": "Against measurements, and as a share of their mean size, HSE06 missed the volumes of 12 dopants in Si, Ge, GaAs and diamond by 20% on average, the pressure shifts of 16 levels in Si, Ge, GaAs and InP by 19%, and the traceless dipoles of 6 defects in Si and diamond by 26%, with every clear sign right. Most of those levels' shifts are largely the band's own. No other host was checked, and so no oxide or nitride.", "definitions": "Strain and stress are positive in tension. The conventional cell's a lies along x and its b in the plane of x and y, and tensors are listed as xx, yy, zz, yz, xz and xy. The elastic dipole is minus the formation energy's slope in the strain, with the atoms' chemical potentials fixed. The relaxation volume is that energy's slope in the pressure, where 1 Å³ is 6.24 meV/GPa. It's the crystal's change of volume at a fixed number of sites. An atom's listed neighbours are only its nearest, and may leave out bonds that are over about a tenth longer. So these volumes and the series leave out the new site that a vacancy's atom may take elsewhere, which its formation volume and enthalpy would include. A charged defect's values depend on where its electrons go, and have the Fermi level tied to the valence band's top unless they name the conduction band. Where a strain splits either edge, dipoles and slopes take its mean, while the series takes the highest valence state and the lowest conduction one. Under biaxial strain the crystal is a film on the named plane with a free face, and under uniaxial stress a bar along the named direction with free sides, both by linear elasticity. Slopes are for the printed orientation under each equivalent plane or direction. The series takes at each sign the one that lowers the energy most, as if the defect could turn. Each charge is oriented and turned by itself, so the difference of two charges' printed slopes needn't be a level's. The values hold only for the printed form and its copies under the host's symmetry. Any form on an unlike site or along an unlike bond wasn't strained, though it can lie close in energy and have slopes of the other sign.", "notes": ["All the methods share a supercell and k-point that needn't have the host's symmetry. Where an unpaired electron has nearly equal orbitals to choose from, that can pick one or turn the dipole."], "host_crystal": {"space_group": "P6_3/m", "a_b_c_Å": {"HSE06": [7.598, 7.598, 2.903], "DD-r²SCAN": [7.566, 7.566, 2.892], "r²SCAN": [7.605, 7.605, 2.906]}, "volume_per_atom_Å3": {"HSE06": 10.36, "DD-r²SCAN": 10.24, "r²SCAN": 10.4}, "bulk_modulus_GPa": {"HSE06": 257, "DD-r²SCAN": 269, "r²SCAN": 254}, "elastic_constants_in_HSE06_GPa": {"C11": 439, "C12": 199, "C13": 116, "C33": 571, "C44": 109, "C66": 120}, "band_gap_eV": {"HSE06": 5.78, "DD-r²SCAN": 7.01, "r²SCAN": 4.99}, "gap_under_pressure_meV_per_GPa": {"HSE06": 13.8, "DD-r²SCAN": 14.1, "r²SCAN": 14.4}, "dipole_to_add_per_unit_charge_for_the_conduction_band_in_HSE06_eV": [-4.3, -4.3, 21.1, 0.0, 0.0, 0.0]}, "states": [{"charge": 2, "net_spin_μB": 0, "structure_in_HSE06": {"point_group_within_0.1_Å": "1", "in_words": "One P has 3 N at 1.68 to 1.71 Å, and lies on a site of Si, which in the perfect crystal has 4 neighbours at a mean 1.73 Å. One Si lies between the sites, with 3 N at 1.68 to 1.70 Å and 1 N at 1.92 Å. A site of N, which in the perfect crystal has 3 neighbours at a mean 1.73 Å, is empty, with 1 P at 1.66 Å and 1 Si at 1.77 Å from its middle. A site of Si, which in the perfect crystal has 4 neighbours at a mean 1.73 Å, is empty, with 3 N at 1.74 to 1.80 Å from its middle.", "nearest_atoms_Å": ["P 0.11 -1.82 1.00", "Si -0.12 1.78 -0.34", "N 1.45 -2.82 1.13", "N -1.24 -2.81 1.11", "N 1.55 1.62 -0.34", "N -0.95 1.39 -1.77", "N -0.95 1.40 1.09", "N 0.07 -0.89 2.43", "Si 0.12 -1.87 -1.77", "N 0.06 3.70 -0.33"]}, "Bader_charges_and_volumes_in_HSE06": "P +2.34 e and 11.3 Å³; Si +3.16 e and 3.4 Å³; the perfect host's N -2.39 e and 15.7 Å³; the perfect host's Si +3.19 e and 3.2 Å³", "elastic_dipole_eV": {"HSE06": [6.1, -2.9, -13.5, -1.8, 0.6, 5.0], "DD-r²SCAN": [6.4, -3.2, -14.0, -1.9, 0.6, 5.3], "r²SCAN": [6.2, -3.0, -12.2, -1.7, 0.6, 5.1]}, "relaxation_volume_Å3": {"HSE06": -1.9, "DD-r²SCAN": -1.9, "r²SCAN": -1.7}, "relaxation_volume_with_the_Fermi_level_at_the_conduction_band_Å3": {"HSE06": 2.5, "DD-r²SCAN": 2.6, "r²SCAN": 2.9}, "slopes_of_the_formation_energy": {"meV_per_%_of_biaxial_strain": {"(0 0 1)": {"HSE06": -86, "DD-r²SCAN": -88, "r²SCAN": -80}}, "meV_per_%_of_strain_under_uniaxial_stress": {"[1 0 0]": {"HSE06": -89, "DD-r²SCAN": -93, "r²SCAN": -89}, "[1 1 0]": {"HSE06": -55, "DD-r²SCAN": -56, "r²SCAN": -53}, "[0 1 0]": {"HSE06": 69, "DD-r²SCAN": 74, "r²SCAN": 72}}}}, {"charge": 0, "net_spin_μB": 0, "structure_in_HSE06": {"point_group_within_0.1_Å": "1", "in_words": "One P has 3 N at 1.70 to 1.71 Å, and lies on a site of Si, which in the perfect crystal has 4 neighbours at a mean 1.73 Å. A site of N, which in the perfect crystal has 3 neighbours at a mean 1.73 Å, is empty, with 2 Si at 1.55 to 1.57 Å and 1 P at 1.78 Å from its middle.", "nearest_atoms_Å": ["P -0.41 -0.27 -0.75", "Si 1.64 1.18 0.95", "Si -0.17 -0.10 2.16", "N 0.33 0.21 -2.21", "N -0.65 -1.95 -0.83", "N -1.98 0.42 -0.77"]}, "Bader_charges_and_volumes_in_HSE06": "P +2.17 e and 9.9 Å³", "elastic_dipole_eV": {"HSE06": [-12.8, -8.4, 3.9, 5.9, 7.8, -1.7], "DD-r²SCAN": [-13.2, -8.6, 4.4, 6.2, 8.1, -1.8], "r²SCAN": [-12.5, -7.9, 4.6, 5.8, 7.7, -1.7]}, "relaxation_volume_Å3": {"HSE06": -3.8, "DD-r²SCAN": -3.7, "r²SCAN": -3.5}, "slopes_of_the_formation_energy": {"meV_per_%_of_biaxial_strain": {"(0 0 1)": {"HSE06": 229, "DD-r²SCAN": 236, "r²SCAN": 222}}, "meV_per_%_of_strain_under_uniaxial_stress": {"[1 0 0]": {"HSE06": 97, "DD-r²SCAN": 101, "r²SCAN": 97}, "[1 1 0]": {"HSE06": 72, "DD-r²SCAN": 73, "r²SCAN": 69}, "[0 1 0]": {"HSE06": 29, "DD-r²SCAN": 30, "r²SCAN": 27}}}}, {"charge": -3, "net_spin_μB": 1, "structure_in_HSE06": {"point_group_within_0.04_Å": "m", "in_words": "One P has 2 Si at 2.16 Å and 2 N at 2.51 Å, and lies 0.76 Å from a site of N, which in the perfect crystal has 3 neighbours at a mean 1.73 Å. A site of Si, which in the perfect crystal has 4 neighbours at a mean 1.73 Å, is empty, with 1 P at 1.22 Å, 1 N at 1.82 Å and 2 N at 1.97 Å from its middle. The largest moments, in μB, are 0.49 on P and 0.12 on N.", "nearest_atoms_Å": ["P -0.59 -0.15 0.00", "N 2.01 -0.98 -0.01", "N 0.72 1.21 1.66", "N 0.72 1.21 -1.66", "Si -1.57 -1.34 1.50", "Si -1.57 -1.34 -1.50"]}, "Bader_charges_and_volumes_in_HSE06": "P -1.14 e and 24.4 Å³", "elastic_dipole_eV": {"HSE06": [5.6, 11.5, 27.0, 0.0, 0.0, 0.3], "DD-r²SCAN": [7.5, 11.3, 27.8, 0.0, 0.0, 0.2], "r²SCAN": [7.4, 10.9, 26.2, 0.0, 0.0, 0.1]}, "relaxation_volume_Å3": {"HSE06": 8.9, "DD-r²SCAN": 9.0, "r²SCAN": 9.1}, "relaxation_volume_with_the_Fermi_level_at_the_conduction_band_Å3": {"HSE06": 2.3, "DD-r²SCAN": 2.2, "r²SCAN": 2.2}, "slopes_of_the_formation_energy": {"meV_per_%_of_biaxial_strain": {"(0 0 1)": {"HSE06": -61, "DD-r²SCAN": -76, "r²SCAN": -79}}, "meV_per_%_of_strain_under_uniaxial_stress": {"[1 0 0]": {"HSE06": 25, "DD-r²SCAN": 5, "r²SCAN": 2}, "[1 1 0]": {"HSE06": -42, "DD-r²SCAN": -38, "r²SCAN": -37}, "[0 1 0]": {"HSE06": -36, "DD-r²SCAN": -33, "r²SCAN": -34}}}}], "levels": [{"transition": "(+2/0)", "above_the_valence_band_eV": {"HSE06": 1.75, "DD-r²SCAN": 2.31, "r²SCAN": 1.14}, "growth_of_its_distance_from_the_valence_band_meV_per_GPa": {"HSE06": -6, "DD-r²SCAN": -6, "r²SCAN": -6}, "growth_of_its_distance_from_the_conduction_band_meV_per_GPa": {"HSE06": 20, "DD-r²SCAN": 20, "r²SCAN": 20}}, {"transition": "(0/-3)", "notes": ["These charges' lowest forms are different centres, on unlike sites, along unlike axes or with their parts exchanged. So this level and its shifts hold only if the defect can move from one to the other."], "above_the_valence_band_eV": {"HSE06": 4.23, "DD-r²SCAN": 4.78, "r²SCAN": 3.46}, "growth_of_its_distance_from_the_valence_band_meV_per_GPa": {"HSE06": 27, "DD-r²SCAN": 26, "r²SCAN": 26}, "growth_of_its_distance_from_the_conduction_band_meV_per_GPa": {"HSE06": -13, "DD-r²SCAN": -12, "r²SCAN": -12}}], "agreement_of_the_methods": "Each of the defect's volumes and slopes has 3 methods. Of the 21 that aren't close to zero, they agree on every sign, and their range is a median 6% of the largest size. They agree on the order of the charges' volumes.", "series_in_HSE06": {"hydrostatic_pressure": {"volume_change_%": [-1.5, 0.0, 1.5], "pressure_GPa": [3.96, 0.0, -3.74], "band_gap_eV": [5.837, 5.784, 5.731], "charge_+2": {"change_in_formation_energy_meV": [-54, 0, 35], "the_same_at_the_conduction_band_meV": [52, 0, -71], "mean_distance_from_P_to_its_3_nearest_N_Å": [1.679, 1.687, 1.696], "mean_distance_from_an_empty_site_of_N_to_its_neighbours_less_any_that_has_left_its_site_Å": [1.691, 1.716, 1.741]}, "charge_0": {"change_in_formation_energy_meV": [-100, 0, 84], "mean_distance_from_P_to_its_3_nearest_N_Å": [1.699, 1.707, 1.716], "mean_distance_from_an_empty_site_of_N_to_its_neighbours_Å": [1.615, 1.632, 1.65]}, "charge_-3": {"change_in_formation_energy_meV": [198, 0, -230], "mean_distance_from_P_to_its_2_nearest_Si_Å": [2.149, 2.156, 2.163]}, "(+2/0)_above_the_valence_band_eV": [1.726, 1.749, 1.773], "(0/-3)_between_different_centres_above_the_valence_band_eV": [4.33, 4.23, 4.126]}, "biaxial_strain_on_(0 0 1)": {"strain_%": [-2.0, -1.0, 0.0, 1.0, 2.0], "stress_GPa": [-12.24, -6.02, 0.0, 5.8, 11.34], "volume_change_per_unit_strain": 1.59, "band_gap_eV": [5.433, 5.61, 5.784, 5.918, 5.763], "rise_of_the_valence_top_beyond_its_mean_slope_meV": [2, 1, 0, 1, 4], "charge_+2": {"change_in_formation_energy_meV": [84, 64, 0, -105, -244], "the_same_at_the_conduction_band_meV": [-618, -284, 0, 163, -286], "mean_distance_from_P_to_its_3_nearest_N_Å": [1.673, 1.68, 1.687, 1.695, 1.702], "mean_distance_from_an_empty_site_of_N_to_its_neighbours_less_any_that_has_left_its_site_Å": [1.693, 1.705, 1.716, 1.727, 1.738]}, "charge_0": {"change_in_formation_energy_meV": [-551, -254, 0, 201, 343], "mean_distance_from_P_to_its_3_nearest_N_Å": [1.687, 1.697, 1.707, 1.716, 1.725], "mean_distance_from_an_empty_site_of_N_to_its_neighbours_Å": [1.598, 1.616, 1.632, 1.646, 1.659]}, "charge_-3": {"change_in_formation_energy_meV": [-8, 26, 0, -88, -234], "mean_distance_from_P_to_its_2_nearest_Si_Å": [2.143, 2.15, 2.156, 2.161, 2.165]}, "(+2/0)_above_the_valence_band_eV": [1.431, 1.59, 1.749, 1.902, 2.042], "(0/-3)_between_different_centres_above_the_valence_band_eV": [4.412, 4.324, 4.23, 4.134, 4.038]}, "uniaxial_stress_along_[1 0 0]_unless_another_is_named": {"strain_%": [-1.0, 0.0, 1.0], "stress_GPa": [-3.38, 0.0, 3.43], "volume_change_per_unit_strain": 0.46, "band_gap_eV": [5.732, 5.784, 5.831], "charge_+2": {"direction": ["[0 1 0]", null, "[1 0 0]"], "change_in_formation_energy_meV": [-72, 0, -83], "the_same_at_the_conduction_band_meV": [-176, 0, 11], "mean_distance_from_P_to_its_3_nearest_N_Å": [1.685, 1.687, 1.69], "mean_distance_from_an_empty_site_of_N_to_its_neighbours_less_any_that_has_left_its_site_Å": [1.709, 1.716, 1.712]}, "charge_0": {"direction": ["[1 0 0]", null, "[0 1 0]"], "change_in_formation_energy_meV": [-102, 0, 28], "mean_distance_from_P_to_its_3_nearest_N_Å": [1.705, 1.707, 1.71], "mean_distance_from_an_empty_site_of_N_to_its_neighbours_Å": [1.624, 1.632, 1.63]}, "charge_-3": {"direction": ["[1 0 0]", null, "[1 1 0]"], "change_in_formation_energy_meV": [-62, 0, -67], "mean_distance_from_P_to_its_2_nearest_Si_Å": [2.151, 2.156, 2.157]}, "(+2/0)_above_the_valence_band_eV": [1.734, 1.749, 1.804], "(0/-3)_between_different_centres_above_the_valence_band_eV": [4.244, 4.23, 4.199]}}, "run_times": ["HSE06 relaxation and search for lower states of the perfect supercell, in the DFT code (168 atoms): 25 s on one H200.", "HSE06 relaxation and search for lower states, in the DFT code, 2 runs (167 atoms): 21 to 23 s each on one H200.", "HSE06 relaxations and searches for lower states under strain of the perfect supercell, in the DFT code, 4 runs (168 atoms): 36 to 72 s each on one H200.", "HSE06 relaxations and searches for lower states under strain, in the DFT code, 3 runs (167 atoms): 127 to 159 s each on one H200.", "HSE06 relaxation and search for lower states, in the DFT code (167 atoms): 26 s on one H100.", "HSE06 relaxations and searches for lower states under strain of the perfect supercell, in the DFT code (168 atoms): 38 s on one H100.", "DD-r²SCAN relaxation and search for lower states of the perfect supercell, in the DFT code (168 atoms): 33 s on one H100.", "DD-r²SCAN relaxation and search for lower states, in the DFT code, 3 runs (167 atoms): 29 to 34 s each on one H200.", "r²SCAN relaxation and search for lower states of the perfect supercell, in the DFT code (168 atoms): 95 s on 8 vCPUs (AMD EPYC).", "r²SCAN relaxation and search for lower states, in the DFT code, 3 runs (167 atoms): 86 to 160 s each on 8 vCPUs (AMD EPYC)."]}